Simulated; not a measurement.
{"formula": "La3Pd2Cu", "space_group": "P2_1/m", "property": "plasma frequency and Fermi velocity", "method": {"name": "r²SCAN", "program": "The DFT code and BoltzTraP2 26.3.1", "known_error": "In our tests on 28 metals, its plasma frequencies missed the measured ones by 13% in the median and were mostly too high, most of all in the magnets Fe and FeSn, at 1.7 and 2.6 times the measured."}, "notes": ["The sums over the Fermi surface are at 300 K, without spin–orbit coupling. The plasma frequency is Drude's, unscreened. All electrons are taken to have one mean free path λ, which isn't calculated. Correlations that make electrons heavier are left out.", "These are the figures of the magnetic order that is given, and can change much with that order."], "caution": "Some of these results are doubtful; see the notes after them.", "values": {"plasma_frequency_eV": 2.55, "rms_fermi_velocity_1e5_m_per_s": 2.9, "resistivity_times_mean_free_path_1e-16_ohm_m2": 23.9, "lowest_plasma_frequency_eV": 2.36, "highest_plasma_frequency_eV": 2.83, "resistivity_times_mean_free_path_along_best_axis_1e-16_ohm_m2": 19.9, "resistivity_times_mean_free_path_along_worst_axis_1e-16_ohm_m2": 27.7, "spin_polarisation_of_current_percent": 1}, "structure": {"cell": {"a": 5.785, "b": 4.684, "c": 11.374, "beta": 97.48}, "sites": [["La", "2e", 0.0836, 0.25, 0.2901], ["La", "2e", 0.2429, 0.25, 0.9544], ["La", "2e", 0.3847, 0.25, 0.6211], ["Pd", "2e", 0.5512, 0.25, 0.1887], ["Pd", "2e", 0.8521, 0.25, 0.5325], ["Cu", "2e", 0.708, 0.25, 0.8563]], "relaxed_in": "r²SCAN", "starting_structure": "a guess, made by putting other elements into another crystal's structure, and relaxing or resizing it with learned potentials"}, "ground_state": {"method": "r²SCAN", "program": "dft", "energy_above_hull_meV_per_atom": 8, "magnetic_order": "ferromagnetic", "kind_of_order_is_decided_in_this_method": false}, "notes_on_the_results": {"notes": ["The plasma frequency is 2.83 eV along b, 2.45 at 19° from [10−1] and 2.36 at 18° from [101], with a root mean square of 2.55.", "The resistivity times λ is 19.9 × 10⁻¹⁶ Ω m² along b, 25.4 at 24° from [10−1] and 27.7 at 12° from [101], with a harmonic mean of 23.9.", "The mean plasma frequency is 1.81 eV for the majority spin and 1.80 eV for the minority spin, which add in squares. In these sums the two spins have 0.42 and 0.34 states per eV and atom, with root-mean-square velocities of 2.78 and 3.05 × 10⁵ m/s. With one relaxation time, the current's spin polarisation is 1%, in favour of the majority spin.", "A check of the slopes at some points suggests that the interpolation makes the plasma frequency about 5% too low.", "The remaining notes are on the crystal's structure and ground state.", "Learned potentials relaxed some other structures of this formula and put them higher, and DFT didn't calculate them, so one may still be lower.", "The magnetic order is undecided, since the lowest states are too close to rank with confidence. DFT often gives a metal weak moments that the real one lacks, so this one's may not be real."]}, "run_times": {"this_property": ["r²SCAN single point with band energies, 47 runs (12 atoms, 288 k-points, spin-polarised): from 62 s (bands at 451 k-points) to 2.9 min (bands at 320 k-points) on 16 vCPUs (AMD EPYC), summing to 86 min.", "BoltzTraP2, band interpolation and Boltzmann transport, 4 runs (12 atoms, 16 bands): from 4 s (76 irreducible k-points) to 12 s (1,450 irreducible k-points) on 4 vCPUs (AMD EPYC), summing to 26 s.", "BoltzTraP2, band interpolation and Boltzmann transport, 2 runs (12 atoms, 16 bands): 53 s (4,064 irreducible k-points) and 7.9 min (11,324 irreducible k-points) on 32 vCPUs (AMD EPYC).", "Together these used 28 vCPU-hours."]}}